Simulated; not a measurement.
{"subject": "Diffusion of Re along the Σ3 (111)[1-10] symmetric tilt boundary of Mo (bcc)", "series": ["Solutes and the host's own atoms diffusing along the Σ3 (111)[1-10] symmetric tilt boundary of Mo (bcc), in which the moving element changes", "Diffusion of Re along grain boundaries of Mo (bcc), in which the boundary changes", "Diffusion of Re along the Σ3 (111)[1-10] symmetric tilt boundary of metals, in which the host changes"], "method": "Plane-wave PAW r²SCAN, at a cutoff of 450 eV, with no spin–orbit coupling, zero-point energy, tunnelling or entropy. The periodic cell has 120 sites and one defect, 8.9 Å from its images. Its size is fixed, as are the atoms at its second boundary, 13.9 Å away. The perfect crystal's cell has 128 sites, and meshes that are about as dense. A learned potential proposed the defect's forms and the hops between them, some of several atoms at once, within about 4.5 Å of the boundary. An optimiser of ours then relaxed on r²SCAN's forces the forms that might be lowest, and the forms and saddles of the lowest routes, aiming at 0.03 eV/Å, on 6 k-points and with a Gaussian smearing of 0.25 eV. Those runs had no spin. It passed by those of the host's hops that the potential, corrected by the case's DFT results, put about 0.3 eV or more under their route's top. Hops in which atoms pass from site to site in a ring round the cell were left out. Each relaxed hop was traced from end to end, in steps that move no atom by more than about 1 Å, so a short one may have no points but its ends and its top. No frequencies were calculated. Each energy is a single point on 30 k-points, with a search for lower electronic states, extrapolated from a smearing of 0.15 eV. There the program solves a few k-points and interpolates to the rest, and the search's trials take a coarser mesh. The other methods are such single points on r²SCAN's deciding structures, on 30 k-points, scaled to their own volume of Mo: PBEsol (330 eV, lengths × 0.9932) and RPBE (330 eV, lengths × 1.008). Lengths, charges and moments are r²SCAN's. A route is a chain of hops that carries Re on without end, at least partly along the named direction, and its migration barrier is its highest point over that defect's lowest form. A guest and its vacancy or extra atom travel together, within about half the cell's width, so routes on which they part are left out. Each activation energy counts from the lowest state in its own cell, so where the boundary binds the mover it can have a higher one than the crystal and still carry more. An activation energy adds the cost of forming that defect from the lowest state of Re in the same cell, with the host's atoms taken from or given to the perfect crystal.", "known_errors": "In random cases without a gap, a second search, twice as hard and on another potential, changed the easiest direction's value by 0.03 eV on average (2% of the mean value), and by over 0.1 eV in 4 of 32, and the other direction's by 0.02 eV on average (1% of the mean value), and by over 0.1 eV in 3 of 32. In tests, mostly of metals' grain boundaries, a new search in a cell of about twice the area changed the easiest direction's value by 0.15 eV on average (8% of the mean value), and by over 0.1 eV in 7 of 12, and the other direction's by 0.13 eV on average (6% of the mean value), and by over 0.1 eV in 3 of 11. One ordered boundary or interface at 0 K isn't a real one, which is more disordered and has many routes.", "lab_check": "This sort missed its lab check, of activation energies in metals. Differences between guests in one metal were off by 0.41 eV, or 148% of their measured size. Differences between metals' self-diffusion were off by 0.50 eV, or 54% of their measured size. Most guests' measurements are of the triple product, which includes segregation, and were compared with the route's top over the guest in the perfect crystal. The median of three of our higher-energy boundaries stood for a polycrystal. Each was taken in its easiest direction, though a real polycrystal needs the harder ones too.", "clean_boundary": {"method": "r²SCAN", "crystal": "bcc", "sigma": 3, "disorientation_deg": 60.0, "energy_J_m2": 2.026, "excess_volume_A": 0.26, "work_of_separation_J_m2": 4.41, "roomiest_hole_radius_A": 2.1, "roomiest_hole_radius_in_the_bulk_A": 1.76, "repeat_in_coincidence_cells": 1, "found_by": "A search of 2,861 trials on interatomic potentials, ranked by the learned PET-MAD, varied the grains' slide, the boundary's number of atoms and its repeat, at the crystal's composition. r²SCAN relaxed the lowest candidates, and this is the lowest of those that ended soundly, or the simplest that ties with it. Another form lies within 3% of its energy."}, "in_the_perfect_crystal": [{"defect": "Re on a site", "searched": {"PET-MAD": {"starts": 5, "forms": 1}, "r²SCAN": {"forms": 1}}, "forms": [{"form": "A", "Re": {"neighbours_A": {"Mo": [2.72, 2.72, 2.72, 2.72, 2.72, 2.73, 2.73, 2.73, 3.14, 3.14, 3.14, 3.14, 3.14, 3.14]}, "next_atom_beyond_those_A": 4.45, "Voronoi_volume_A3": 15.6, "from_the_nearest_Mo_site_A": 0.0, "Bader_charge_e": -0.83}, "over_the_lowest_form_eV": {"r²SCAN": 0.0}}], "lowest_form_over_the_lowest_state_of_Re_here_eV": {"r²SCAN": 0.0, "PBEsol": 0.0, "RPBE": 0.0}}, {"defect": "Re in place of Mo, with one Mo vacancy", "searched": {"PET-MAD": {"starts": 25, "forms": 7, "paths": 17}, "r²SCAN": {"forms": 2, "paths": 1}}, "forms": [{"form": "A", "Re": {"neighbours_A": {"Mo": [2.69, 2.69, 2.69, 2.69, 2.75, 2.75, 2.75, 2.75, 3.14, 3.14, 3.14, 3.14, 3.18]}, "next_atom_beyond_those_A": 4.4, "Voronoi_volume_A3": 15.8, "from_the_nearest_Mo_site_A": 0.04, "Bader_charge_e": -0.88}, "emptiest_Mo_site_before_it_was_emptied": {"neighbours_A": {"Mo": [2.73, 2.73, 2.73, 2.73, 2.73, 2.73, 2.73, 2.73, 3.15, 3.15, 3.15, 3.15, 3.15, 3.15]}, "next_atom_beyond_those_A": 4.46, "Voronoi_volume_A3": 15.6}, "nearest_atom_to_that_site_now_A": 2.7, "Re_to_that_A": 3.11, "over_the_lowest_form_eV": {"r²SCAN": 0.0}}, {"form": "B", "Re": {"neighbours_A": {"Mo": [2.69, 2.7, 2.7, 2.7, 2.72, 2.72, 2.72, 3.13, 3.13, 3.13, 3.14, 3.14, 3.14]}, "next_atom_beyond_those_A": 4.44, "Voronoi_volume_A3": 16.9, "from_the_nearest_Mo_site_A": 0.01, "Bader_charge_e": -0.75}, "emptiest_Mo_site_before_it_was_emptied": {"neighbours_A": {"Mo": [2.73, 2.73, 2.73, 2.73, 2.73, 2.73, 2.73, 2.73, 3.15, 3.15, 3.15, 3.15, 3.15, 3.15]}, "next_atom_beyond_those_A": 4.46, "Voronoi_volume_A3": 15.6}, "nearest_atom_to_that_site_now_A": 2.7, "Re_to_that_A": 2.74, "over_the_lowest_form_eV": {"r²SCAN": 0.05}}], "lowest_form_over_the_lowest_state_of_Re_here_eV": {"r²SCAN": 2.89, "PBEsol": 2.83, "RPBE": 2.6}, "main_hops": [{"hop": 1, "between_forms": ["B", "B"], "atoms_that_move_A": [["Re", 2.75]], "Re_at_the_top": {"neighbours_A": {"Mo": [2.65, 2.65, 2.65, 2.65, 2.65, 2.65]}, "next_atom_beyond_those_A": 3.36, "Voronoi_volume_A3": 19.1, "Bader_charge_e": -0.56}, "top_over_its_two_ends_eV": {"r²SCAN": [1.63, 1.63]}, "top_over_the_lowest_form_eV": {"r²SCAN": 1.68}}], "lowest_route_in_any_direction": {"hops_in_a_repeat": 5, "repeat_A": 2.74, "highest_hop": 1, "migration_barrier_eV": {"r²SCAN": 1.68, "PBEsol": 1.49, "RPBE": 1.44}}}, {"defect": "Re as an interstitial, or on a site beside an interstitial Mo atom", "not_calculated": "The learned potential put this defect's forms, and any routes that it found, over 1 eV above another's."}], "at_the_boundary": [{"defect": "Re on a site", "searched": {"PET-MAD": {"starts": 25, "forms": 9}, "r²SCAN": {"forms": 2}}, "forms": [{"form": "A", "Re": {"height_A": 1.26, "neighbours_A": {"Mo": [2.45, 2.55, 2.64, 2.65, 2.65, 2.75, 2.87, 2.94, 3.01, 3.02, 3.03]}, "next_atom_beyond_those_A": 3.99, "Voronoi_volume_A3": 15.2, "from_the_nearest_Mo_site_A": 0.05, "Bader_charge_e": -0.92}, "over_the_lowest_form_eV": {"r²SCAN": 0.0}}], "lowest_form_over_the_lowest_state_of_Re_here_eV": {"r²SCAN": 0.0, "PBEsol": 0.0, "RPBE": 0.0}}, {"defect": "Re in place of Mo, with one Mo vacancy", "searched": {"PET-MAD": {"starts": 261, "forms": 259, "paths": 382}, "r²SCAN": {"forms": 50, "paths": 30, "further_tops_looked_at": 12}}, "forms": [{"form": "A", "Re": {"height_A": 1.47, "neighbours_A": {"Mo": [2.44, 2.49, 2.67, 2.67, 2.69, 2.71, 2.85, 2.97, 2.98, 3.0, 3.0]}, "next_atom_beyond_those_A": 3.9, "Voronoi_volume_A3": 15.0, "from_the_nearest_Mo_site_A": 0.39, "Bader_charge_e": -0.91}, "emptiest_Mo_site_before_it_was_emptied": {"height_A": 1.21, "neighbours_A": {"Mo": [2.44, 2.57, 2.66, 2.67, 2.67, 2.73, 2.87, 2.95, 3.05, 3.05, 3.05]}, "next_atom_beyond_those_A": 3.91, "Voronoi_volume_A3": 15.4}, "nearest_atom_to_that_site_now_A": 2.19, "Re_to_that_A": 4.32, "host_atoms_well_off_their_sites": 4, "over_the_lowest_form_eV": {"r²SCAN": 0.0}}, {"form": "B", "Re": {"height_A": 1.48, "neighbours_A": {"Mo": [2.43, 2.49, 2.66, 2.67, 2.69, 2.7, 2.88, 2.96, 2.98, 3.0, 3.0]}, "next_atom_beyond_those_A": 3.93, "Voronoi_volume_A3": 15.0, "from_the_nearest_Mo_site_A": 0.39, "Bader_charge_e": -0.91}, "emptiest_Mo_site_before_it_was_emptied": {"height_A": 1.22, "neighbours_A": {"Mo": [2.44, 2.57, 2.66, 2.67, 2.67, 2.74, 2.83, 2.96, 3.05, 3.05, 3.05]}, "next_atom_beyond_those_A": 3.89, "Voronoi_volume_A3": 15.4}, "nearest_atom_to_that_site_now_A": 2.18, "Re_to_that_A": 4.38, "host_atoms_well_off_their_sites": 4, "over_the_lowest_form_eV": {"r²SCAN": 0.0}}, {"form": "C", "Re": {"height_A": 1.93, "neighbours_A": {"Mo": [2.65, 2.67, 2.67, 2.68, 2.74, 2.76, 2.78, 3.07, 3.15, 3.16, 3.16, 3.18, 3.29]}, "next_atom_beyond_those_A": 3.85, "Voronoi_volume_A3": 16.8, "from_the_nearest_Mo_site_A": 0.03, "Bader_charge_e": -0.67}, "emptiest_Mo_site_before_it_was_emptied": {"height_A": 1.22, "neighbours_A": {"Mo": [2.44, 2.57, 2.66, 2.67, 2.67, 2.74, 2.83, 2.96, 3.05, 3.05, 3.05]}, "next_atom_beyond_those_A": 3.89, "Voronoi_volume_A3": 15.4}, "nearest_atom_to_that_site_now_A": 1.94, "Re_to_that_A": 5.18, "over_the_lowest_form_eV": {"r²SCAN": 0.63}}, {"form": "D", "Re": {"height_A": 1.36, "neighbours_A": {"Mo": [2.61, 2.63, 2.64, 2.65, 2.7, 2.72, 2.72, 2.74]}, "next_atom_beyond_those_A": 3.15, "Voronoi_volume_A3": 15.9, "from_the_nearest_Mo_site_A": 1.07, "Bader_charge_e": -0.73}, "emptiest_Mo_site_before_it_was_emptied": {"height_A": 1.92, "neighbours_A": {"Mo": [2.66, 2.67, 2.67, 2.73, 2.74, 2.75, 2.76, 3.11, 3.18, 3.18, 3.19, 3.22, 3.29]}, "next_atom_beyond_those_A": 3.83, "Voronoi_volume_A3": 17.0}, "nearest_atom_to_that_site_now_A": 1.61, "Re_to_that_A": 1.61, "host_atoms_well_off_their_sites": 2, "over_the_lowest_form_eV": {"r²SCAN": 0.82}}, {"form": "E", "Re": {"height_A": 1.82, "neighbours_A": {"Mo": [2.66, 2.66, 2.67, 2.67, 2.8, 2.87, 3.06, 3.1, 3.14, 3.19, 3.27, 3.28]}, "next_atom_beyond_those_A": 3.62, "Voronoi_volume_A3": 18.1, "from_the_nearest_Mo_site_A": 0.18, "Bader_charge_e": -0.63}, "emptiest_Mo_site_before_it_was_emptied": {"height_A": 1.22, "neighbours_A": {"Mo": [2.44, 2.57, 2.66, 2.67, 2.67, 2.74, 2.83, 2.96, 3.05, 3.05, 3.05]}, "next_atom_beyond_those_A": 3.89, "Voronoi_volume_A3": 15.4}, "nearest_atom_to_that_site_now_A": 1.92, "Re_to_that_A": 2.49, "over_the_lowest_form_eV": {"r²SCAN": 0.82}}], "lowest_form_over_the_lowest_state_of_Re_here_eV": {"r²SCAN": 0.93, "PBEsol": 0.92, "RPBE": 0.87}, "main_hops": [{"hop": 1, "between_forms": ["D", "E"], "atoms_that_move_A": [["Re", 1.44], ["Mo", 0.93], ["Mo", 0.9]], "Re_at_the_top": {"height_A": 1.36, "neighbours_A": {"Mo": [2.64, 2.64, 2.68, 2.69, 2.72, 2.74, 2.99, 2.99, 3.27, 3.33, 3.35, 3.43]}, "next_atom_beyond_those_A": 3.9, "Voronoi_volume_A3": 17.8, "Bader_charge_e": -0.68}, "top_over_its_two_ends_eV": {"r²SCAN": [0.31, 0.31]}, "top_over_the_lowest_form_eV": {"r²SCAN": 1.12}}, {"hop": 2, "between_forms": ["one that isn't listed", "one that isn't listed"], "atoms_that_move_A": [["Mo", 2.47], ["Mo", 2.47]], "Mo_at_the_top": {"height_A": 1.38, "neighbours_A": {"Mo": [2.5, 2.54, 2.63, 2.72, 2.74, 2.85, 2.92, 2.99, 3.13]}, "next_atom_beyond_those_A": 3.43, "Voronoi_volume_A3": 17.0, "Bader_charge_e": -0.06}, "top_over_the_lowest_form_eV": {"r²SCAN": 1.41}}, {"hop": 3, "between_forms": ["E", "C"], "atoms_that_move_A": [["Mo", 2.49], ["Mo", 2.42]], "Mo_at_the_top": {"height_A": 1.4, "neighbours_A": {"Mo": [2.63, 2.64, 2.69, 2.71, 2.74, 2.76, 2.77]}, "next_atom_beyond_those_A": 3.05, "Voronoi_volume_A3": 17.3, "Bader_charge_e": 0.06}, "top_over_its_two_ends_eV": {"r²SCAN": [0.63, 0.81]}, "top_over_the_lowest_form_eV": {"r²SCAN": 1.45}}], "lowest_route_along_[1-10]": {"hops_in_a_repeat": 9, "repeat_A": {"[1-10]": 2.23, "[11-2]": 3.86}, "highest_hop": 3, "migration_barrier_eV": {"r²SCAN": 1.45, "PBEsol": 1.28, "RPBE": 1.26}}, "lowest_route_along_[11-2]": {"hops_in_a_repeat": 9, "repeat_A": {"[1-10]": 2.23, "[11-2]": 3.86}, "highest_hop": 3, "migration_barrier_eV": {"r²SCAN": 1.45, "PBEsol": 1.28, "RPBE": 1.26}}}, {"defect": "Re as an interstitial, or on a site beside an interstitial Mo atom", "searched": {"PET-MAD": {"starts": 208, "forms": 107, "paths": 1094}, "r²SCAN": {"forms": 15, "paths": 10, "further_tops_looked_at": 14}}, "forms": [{"form": "A", "Re": {"height_A": 2.69, "neighbours_A": {"Mo": [2.33, 2.34, 2.63, 2.63, 2.64, 2.84, 2.85, 2.88, 2.88, 2.94, 2.95]}, "next_atom_beyond_those_A": 3.86, "Voronoi_volume_A3": 14.0, "from_the_nearest_Mo_site_A": 0.79, "Bader_charge_e": -0.86}, "Mo_atom_farthest_off_a_site": {"height_A": 0.36, "neighbours_A": {"Re": [2.33], "Mo": [2.51, 2.66, 2.67, 2.68, 2.78, 2.81, 2.85, 3.01, 3.01, 3.02]}, "next_atom_beyond_those_A": 3.42, "Voronoi_volume_A3": 14.7, "from_the_nearest_Mo_site_A": 1.56}, "Re_to_that_A": 2.33, "host_atoms_well_off_their_sites": 4, "over_the_lowest_form_eV": {"r²SCAN": 0.0}}, {"form": "B", "Re": {"height_A": 2.7, "neighbours_A": {"Mo": [2.33, 2.34, 2.63, 2.63, 2.64, 2.84, 2.86, 2.87, 2.89, 2.94, 2.94]}, "next_atom_beyond_those_A": 3.85, "Voronoi_volume_A3": 14.0, "from_the_nearest_Mo_site_A": 0.79, "Bader_charge_e": -0.86}, "Mo_atom_farthest_off_a_site": {"height_A": 0.37, "neighbours_A": {"Re": [2.33], "Mo": [2.51, 2.66, 2.67, 2.68, 2.77, 2.82, 2.85, 3.0, 3.02, 3.02]}, "next_atom_beyond_those_A": 3.44, "Voronoi_volume_A3": 14.7, "from_the_nearest_Mo_site_A": 1.57}, "Re_to_that_A": 2.33, "host_atoms_well_off_their_sites": 4, "over_the_lowest_form_eV": {"r²SCAN": 0.01}}, {"form": "C", "Re": {"height_A": 1.27, "neighbours_A": {"Mo": [2.5, 2.57, 2.63, 2.65, 2.65, 2.75, 2.82, 2.86, 3.01, 3.03, 3.06]}, "next_atom_beyond_those_A": 4.09, "Voronoi_volume_A3": 15.2, "from_the_nearest_Mo_site_A": 0.1, "Bader_charge_e": -0.97}, "Mo_atom_farthest_off_a_site": {"height_A": 0.06, "neighbours_A": {"Mo": [2.31, 2.34, 2.66, 2.68, 2.68, 2.8, 2.85, 2.91, 2.93, 2.95, 2.95]}, "next_atom_beyond_those_A": 3.77, "Voronoi_volume_A3": 14.2, "from_the_nearest_Mo_site_A": 1.85}, "Re_to_that_A": 5.18, "host_atoms_well_off_their_sites": 1, "over_the_lowest_form_eV": {"r²SCAN": 0.17}}, {"form": "D", "Re": {"height_A": 2.54, "neighbours_A": {"Mo": [2.62, 2.71, 2.75, 2.78, 2.79, 2.81, 3.04, 3.05, 3.12, 3.13, 3.16, 3.17, 3.24, 3.34]}, "next_atom_beyond_those_A": 3.9, "Voronoi_volume_A3": 17.4, "from_the_nearest_Mo_site_A": 0.43, "Bader_charge_e": -0.66}, "Mo_atom_farthest_off_a_site": {"height_A": 0.46, "neighbours_A": {"Mo": [2.36, 2.56, 2.68, 2.68, 2.7, 2.79, 2.79, 2.8, 3.05, 3.05, 3.05]}, "next_atom_beyond_those_A": 3.34, "Voronoi_volume_A3": 14.9, "from_the_nearest_Mo_site_A": 1.47}, "Re_to_that_A": 3.34, "host_atoms_well_off_their_sites": 5, "over_the_lowest_form_eV": {"r²SCAN": 0.4}}, {"form": "E", "Re": {"height_A": 2.75, "neighbours_A": {"Mo": [2.67, 2.73, 2.76, 2.85, 2.87, 2.89, 2.96, 2.97, 2.99, 3.12, 3.14, 3.22, 3.26]}, "next_atom_beyond_those_A": 3.52, "Voronoi_volume_A3": 17.7, "from_the_nearest_Mo_site_A": 0.22, "Bader_charge_e": -0.65}, "Mo_atom_farthest_off_a_site": {"height_A": 0.36, "neighbours_A": {"Mo": [2.31, 2.49, 2.64, 2.68, 2.68, 2.77, 2.81, 2.89, 2.99, 3.0, 3.03]}, "next_atom_beyond_those_A": 3.42, "Voronoi_volume_A3": 14.6, "from_the_nearest_Mo_site_A": 1.58}, "Re_to_that_A": 3.62, "host_atoms_well_off_their_sites": 4, "over_the_lowest_form_eV": {"r²SCAN": 0.44}}], "lowest_form_over_the_lowest_state_of_Re_here_eV": {"r²SCAN": 1.06, "PBEsol": 1.12, "RPBE": 1.02}, "main_hops": [{"hop": 1, "between_forms": ["A", "one that isn't listed"], "atoms_that_move_A": [["Re", 2.47], ["Mo", 2.39]], "Re_at_the_top": {"height_A": 2.65, "neighbours_A": {"Mo": [2.53, 2.59, 2.63, 2.64, 2.67, 2.67, 2.78, 2.94, 3.05]}, "next_atom_beyond_those_A": 3.6, "Voronoi_volume_A3": 16.9, "Bader_charge_e": -0.66}, "top_over_the_lowest_form_eV": {"r²SCAN": 1.4}}, {"hop": 2, "between_forms": ["A", "D"], "atoms_that_move_A": [["Re", 2.52], ["Mo", 2.4]], "Re_at_the_top": {"height_A": 2.69, "neighbours_A": {"Mo": [2.55, 2.58, 2.64, 2.66, 2.66, 2.66, 2.77, 2.99, 3.0]}, "next_atom_beyond_those_A": 3.61, "Voronoi_volume_A3": 16.9, "Bader_charge_e": -0.66}, "top_over_its_two_ends_eV": {"r²SCAN": [1.41, 1.01]}, "top_over_the_lowest_form_eV": {"r²SCAN": 1.41}}, {"hop": 3, "between_forms": ["B", "E"], "atoms_that_move_A": [["Mo", 2.52], ["Re", 2.51]], "Re_at_the_top": {"height_A": 2.66, "neighbours_A": {"Mo": [2.54, 2.6, 2.63, 2.64, 2.67, 2.72, 2.73, 2.92, 3.06]}, "next_atom_beyond_those_A": 3.55, "Voronoi_volume_A3": 16.9, "Bader_charge_e": -0.66}, "top_over_its_two_ends_eV": {"r²SCAN": [1.41, 0.98]}, "top_over_the_lowest_form_eV": {"r²SCAN": 1.42}}, {"hop": 4, "between_forms": ["one that isn't listed", "B"], "atoms_that_move_A": [["Re", 2.53], ["Mo", 2.52]], "Re_at_the_top": {"height_A": 2.76, "neighbours_A": {"Mo": [2.54, 2.6, 2.64, 2.64, 2.68, 2.72, 2.73, 2.93, 3.05]}, "next_atom_beyond_those_A": 3.55, "Voronoi_volume_A3": 17.0, "Bader_charge_e": -0.66}, "top_over_the_lowest_form_eV": {"r²SCAN": 1.42}}], "lowest_route_along_[1-10]": {"hops_in_a_repeat": 3, "repeat_A": {"[1-10]": 4.46, "[11-2]": 0.0}, "highest_hop": 2, "migration_barrier_eV": {"r²SCAN": 1.41, "PBEsol": 1.42, "RPBE": 1.31}}, "lowest_route_along_[11-2]": {"hops_in_a_repeat": 4, "repeat_A": {"[1-10]": 2.23, "[11-2]": 3.86}, "highest_hop": 4, "migration_barrier_eV": {"r²SCAN": 1.42, "PBEsol": 1.43, "RPBE": 1.31}}}], "result": {"in the perfect crystal": {"carried_in_r²SCAN_by": "Re in place of Mo, with one Mo vacancy", "activation_energy_eV": {"r²SCAN": 4.57, "PBEsol": 4.31, "RPBE": 4.05}}, "along [1-10]": {"carried_in_r²SCAN_by": "Re in place of Mo, with one Mo vacancy", "activation_energy_eV": {"r²SCAN": 2.37, "PBEsol": 2.2, "RPBE": 2.13}}, "along [11-2]": {"carried_in_r²SCAN_by": "Re in place of Mo, with one Mo vacancy", "activation_energy_eV": {"r²SCAN": 2.37, "PBEsol": 2.2, "RPBE": 2.13}}, "segregation_energy_eV_negative_if_bound": {"r²SCAN": -0.47, "PBEsol": -0.45, "RPBE": -0.46}, "easiest_top_over_the_lowest_state_in_the_perfect_crystal_eV": {"r²SCAN": 1.91, "PBEsol": 1.74, "RPBE": 1.67}, "easiest_direction_less_the_perfect_crystal_eV": {"r²SCAN": -2.2, "PBEsol": -2.11, "RPBE": -1.92}, "agreement": "The methods agree on the sign. In r²SCAN, PBEsol and RPBE the activation energy is lower along the boundary. They span 0.28 eV, or 13% of the largest.", "with_the_segregation_energy_counted": {"about": "That difference plus the segregation energy is the change in the activation energy of the flux of Re, while it's dilute and in equilibrium with the perfect crystal. A strongly bound one soon fills its sites, and then gains less.", "easiest_direction_less_the_perfect_crystal_eV": {"r²SCAN": -2.67, "PBEsol": -2.57, "RPBE": -2.37}, "agreement": "The methods agree on the sign. In r²SCAN, PBEsol and RPBE that flux has a lower activation energy along the boundary. They span 0.30 eV, or 11% of the largest."}, "log10_rates": {"about": "The common logarithm of (kT/h) exp(−E/kT), per second, with that activation energy as E. The prefactor is assumed, and entropies and correlation are left out, so it may be off by a few powers of ten.", "at_100_C": {"easiest direction": {"r²SCAN": -19.1, "PBEsol": -16.8, "RPBE": -15.9, "spread": 3.2}, "perfect crystal": {"r²SCAN": -48.8, "PBEsol": -45.3, "RPBE": -41.8, "spread": 7.0}}, "at_400_C": {"easiest direction": {"r²SCAN": -4.6, "PBEsol": -3.3, "RPBE": -2.8, "spread": 1.8}, "perfect crystal": {"r²SCAN": -21.1, "PBEsol": -19.1, "RPBE": -17.2, "spread": 3.9}}}}, "structures": {"of": "Re in place of Mo, with one Mo vacancy, at the boundary, relaxed in r²SCAN", "cell_A": [[8.9117, 0.0, 0.0], [4.4559, 7.7178, 0.0], [0.0, 0.0, 27.8113]], "boundary_at_z_A": 13.91, "symbols": "Mo Mo Mo Mo Mo Mo Mo Mo Mo Mo Mo Mo Mo Mo Mo Mo Mo Mo Mo Mo Mo Mo Mo Mo Mo Mo Mo Mo Mo Mo Mo Mo Mo Mo Mo Mo Mo Mo Mo Mo Mo Mo Mo Mo Mo Mo Mo Mo Mo Mo Mo Mo Mo Mo Mo Mo Mo Mo Mo Mo Mo Mo Mo Mo Mo Mo Mo Mo Mo Mo Mo Mo Mo Mo Mo Mo Mo Mo Mo Mo Mo Mo Mo Mo Mo Mo Mo Mo Mo Mo Mo Mo Mo Mo Mo Mo Mo Mo Mo Mo Mo Mo Mo Mo Mo Mo Mo Mo Mo Mo Mo Mo Mo Mo Mo Mo Mo Mo Re", "lowest_form_A": [[3.34, 1.93, 0.01], [1.06, 0.78, 1.22], [5.52, 3.34, 1.92], [5.62, 3.09, 25.91], [1.17, 0.51, 26.6], [5.57, 5.79, 0.01], [3.29, 4.64, 1.22], [7.74, 7.2, 1.92], [7.85, 6.95, 25.91], [3.4, 4.37, 26.6], [7.8, 1.93, 0.01], [5.51, 0.78, 1.22], [9.97, 3.34, 1.92], [10.08, 3.09, 25.91], [5.63, 0.51, 26.6], [10.03, 5.79, 0.01], [7.74, 4.64, 1.22], [12.2, 7.2, 1.92], [12.31, 6.95, 25.91], [7.85, 4.37, 26.6], [3.28, 2.06, 2.88], [1.06, 0.77, 3.8], [5.51, 3.34, 4.71], [3.28, 2.05, 5.63], [1.06, 0.76, 6.55], [5.51, 3.33, 7.42], [3.28, 2.01, 8.41], [1.09, 0.74, 9.37], [5.5, 3.35, 10.02], [3.35, 2.0, 11.15], [1.3, 0.47, 12.92], [3.41, 1.78, 13.94], [5.64, 3.1, 14.93], [1.18, 0.52, 15.78], [3.4, 1.81, 16.7], [5.63, 3.1, 17.64], [1.17, 0.52, 18.53], [3.4, 1.8, 19.45], [5.63, 3.09, 20.36], [1.17, 0.52, 21.28], [3.4, 1.8, 22.2], [5.63, 3.09, 23.12], [1.17, 0.52, 24.02], [3.4, 1.79, 24.95], [5.51, 5.92, 2.87], [3.29, 4.63, 3.8], [7.74, 7.2, 4.71], [5.52, 5.92, 5.63], [3.28, 4.63, 6.55], [7.74, 7.2, 7.51], [5.54, 5.94, 8.4], [3.29, 4.62, 9.24], [7.76, 7.15, 10.45], [5.54, 5.78, 11.16], [3.4, 4.41, 13.02], [5.67, 5.69, 13.94], [7.86, 6.95, 14.87], [3.4, 4.39, 15.78], [5.63, 5.68, 16.7], [7.86, 6.96, 17.61], [3.4, 4.38, 18.54], [5.63, 5.67, 19.45], [7.86, 6.95, 20.36], [3.4, 4.38, 21.28], [5.63, 5.66, 22.2], [7.86, 6.95, 23.12], [3.4, 4.38, 24.02], [5.63, 5.66, 24.95], [7.74, 2.06, 2.87], [5.52, 0.77, 3.8], [9.97, 3.34, 4.7], [7.74, 2.06, 5.62], [5.5, 0.77, 6.55], [9.97, 3.33, 7.43], [7.74, 2.05, 8.37], [5.48, 0.74, 9.33], [9.96, 3.37, 10.0], [7.77, 1.96, 11.19], [5.49, 0.48, 12.87], [10.06, 3.08, 12.4], [7.85, 1.83, 13.99], [10.07, 3.11, 14.9], [5.62, 0.53, 15.79], [7.86, 1.81, 16.7], [10.09, 3.1, 17.63], [5.63, 0.52, 18.53], [7.86, 1.81, 19.45], [10.08, 3.09, 20.36], [5.63, 0.52, 21.28], [7.86, 1.8, 22.2], [10.09, 3.09, 23.12], [5.62, 0.52, 24.02], [7.86, 1.8, 24.95], [9.97, 5.92, 2.87], [7.74, 4.63, 3.8], [12.2, 7.2, 4.7], [9.96, 5.92, 5.63], [7.74, 4.64, 6.54], [12.2, 7.2, 7.43], [9.93, 5.93, 8.39], [7.74, 4.64, 9.31], [12.18, 7.18, 10.0], [10.02, 5.81, 11.16], [7.85, 4.59, 12.82], [12.32, 7.02, 12.4], [10.05, 5.7, 13.95], [12.31, 6.98, 14.9], [7.86, 4.39, 15.79], [10.09, 5.67, 16.7], [12.31, 6.96, 17.63], [7.86, 4.38, 18.53], [10.08, 5.67, 19.45], [12.31, 6.95, 20.36], [7.86, 4.38, 21.28], [10.09, 5.66, 22.2], [12.31, 6.95, 23.12], [7.85, 4.38, 24.02], [10.08, 5.65, 24.95], [5.65, 3.1, 12.43]], "top_of_the_easiest_route_A": [[3.34, 1.93, 0.01], [1.06, 0.78, 1.22], [5.52, 3.34, 1.92], [5.62, 3.09, 25.91], [1.17, 0.51, 26.6], [5.57, 5.79, 0.01], [3.29, 4.64, 1.22], [7.74, 7.2, 1.92], [7.85, 6.95, 25.91], [3.4, 4.37, 26.6], [7.8, 1.93, 0.01], [5.51, 0.78, 1.22], [9.97, 3.34, 1.92], [10.08, 3.09, 25.91], [5.63, 0.51, 26.6], [10.03, 5.79, 0.01], [7.74, 4.64, 1.22], [12.2, 7.2, 1.92], [12.31, 6.95, 25.91], [7.85, 4.37, 26.6], [3.29, 2.06, 2.88], [1.06, 0.77, 3.81], [5.52, 3.35, 4.71], [3.3, 2.06, 5.62], [1.07, 0.78, 6.54], [5.53, 3.35, 7.47], [3.3, 2.07, 8.39], [1.07, 0.78, 9.29], [5.54, 3.36, 10.21], [3.3, 2.08, 11.11], [1.09, 0.79, 12.04], [5.49, 3.32, 12.86], [3.38, 1.96, 13.96], [6.04, 3.63, 15.28], [3.41, 1.82, 16.64], [5.57, 3.09, 17.71], [1.16, 0.52, 18.52], [3.38, 1.8, 19.44], [5.62, 3.08, 20.36], [1.16, 0.51, 21.27], [3.39, 1.79, 22.19], [5.62, 3.08, 23.11], [1.16, 0.51, 24.02], [3.4, 1.79, 24.95], [5.52, 5.92, 2.87], [3.3, 4.63, 3.81], [7.75, 7.21, 4.71], [5.52, 5.92, 5.62], [3.3, 4.63, 6.55], [7.76, 7.21, 7.46], [5.53, 5.92, 8.38], [3.3, 4.64, 9.3], [7.76, 7.18, 10.2], [5.55, 5.92, 11.13], [3.31, 4.63, 12.07], [7.78, 7.28, 12.82], [5.49, 6.02, 13.92], [7.76, 6.76, 15.21], [3.29, 4.29, 15.55], [5.54, 5.77, 16.73], [7.84, 6.98, 17.69], [3.37, 4.37, 18.53], [5.62, 5.66, 19.44], [7.84, 6.93, 20.36], [3.38, 4.36, 21.27], [5.62, 5.65, 22.2], [7.84, 6.93, 23.11], [3.39, 4.37, 24.02], [5.62, 5.65, 24.95], [7.74, 2.06, 2.87], [5.52, 0.77, 3.81], [9.98, 3.35, 4.71], [7.75, 2.07, 5.62], [5.52, 0.78, 6.54], [9.99, 3.35, 7.47], [7.76, 2.07, 8.39], [5.53, 0.78, 9.29], [9.98, 3.36, 10.24], [7.78, 2.1, 11.13], [5.53, 0.78, 11.99], [10.08, 3.3, 13.02], [7.78, 1.9, 13.89], [5.58, 0.6, 15.67], [7.85, 1.78, 16.72], [10.1, 3.02, 17.58], [5.6, 0.52, 18.55], [7.84, 1.8, 19.44], [10.07, 3.08, 20.35], [5.62, 0.51, 21.28], [7.85, 1.79, 22.2], [10.07, 3.08, 23.11], [5.62, 0.51, 24.02], [7.85, 1.79, 24.95], [9.97, 5.92, 2.87], [7.75, 4.63, 3.81], [12.2, 7.21, 4.71], [9.98, 5.92, 5.62], [7.75, 4.63, 6.55], [12.21, 7.21, 7.46], [9.98, 5.92, 8.38], [7.76, 4.63, 9.3], [12.22, 7.2, 10.17], [9.98, 5.89, 11.13], [7.76, 4.62, 12.21], [12.18, 7.22, 12.75], [10.05, 5.87, 13.88], [12.29, 7.02, 15.17], [8.8, 3.89, 15.31], [10.11, 5.68, 16.71], [12.27, 6.96, 17.68], [7.84, 4.36, 18.46], [10.06, 5.64, 19.43], [12.3, 6.94, 20.37], [7.85, 4.36, 21.26], [10.07, 5.65, 22.2], [12.31, 6.94, 23.11], [7.85, 4.37, 24.02], [10.08, 5.65, 24.94], [1.21, 0.99, 15.07]]}, "run_times": ["search for forms and paths on the learned potential PET-MAD, 34 runs (119 to 129 atoms): 2 to 3,025 s each on 8 vCPUs (AMD EPYC, AMD EPYC 9755, Intel Xeon).", "search for forms and paths on the learned potential PET-MAD, 3 runs (119 to 121 atoms): 29 to 5,349 s each on 16 vCPUs (AMD EPYC, AMD EPYC 9755).", "force constants on the learned potential PET-MAD, from which DFT's optimiser starts, 31 runs (119 to 121 atoms): 29 to 231 s each on 8 vCPUs (AMD EPYC, AMD EPYC 9755, Intel Xeon).", "r²SCAN relaxations of forms, paths and saddles in the DFT code, 36 runs (119 to 121 atoms): 10 to 242 s each on one H100.", "r²SCAN single point, with a search for lower electronic states, in the DFT code, 22 runs (119 to 128 atoms): 36 to 56 s each on one H100.", "PBEsol stresses of the perfect crystal, for its lattice, in the DFT code (1 atoms): 5 s on 16 vCPUs (AMD EPYC).", "PBEsol single point, with a search for lower electronic states, in the DFT code, 16 runs (119 to 128 atoms): 20 to 30 s each on one H100.", "RPBE stresses of the perfect crystal, for its lattice, in the DFT code (1 atoms): 4 s on 16 vCPUs (AMD EPYC).", "RPBE single point, with a search for lower electronic states, in the DFT code, 16 runs (119 to 128 atoms): 18 to 31 s each on one H100.", "r²SCAN single point, with a search for lower electronic states, in the DFT code, 2 runs (120 to 128 atoms): 265 to 537 s each on 16 vCPUs (AMD EPYC).", "r²SCAN relaxations of forms, paths and saddles in the DFT code, 4 runs (127 to 128 atoms): 385 to 921 s each on 8 vCPUs (AMD EPYC 9755).", "PBEsol single point, with a search for lower electronic states, in the DFT code (128 atoms): 200 s on 16 vCPUs (AMD EPYC).", "RPBE single point, with a search for lower electronic states, in the DFT code (128 atoms): 136 s on 16 vCPUs (AMD EPYC)."]}